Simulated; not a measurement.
{"material": "P-6m2 MoP(0001) on I-4 ZnGa₂Se₄(100)", "family": "metals on semiconductors and insulators", "design": {"substrate": "ZnGa2Se4", "film": "MoP", "fit": 1}, "method": "One abrupt interface between two stoichiometric slabs in vacuum, at 0 K, with the film strained to the substrate. Indices are on the axes of each space group's standard setting. Each crystal was relaxed beforehand in r²SCAN+rVV10 in VASP. The learned potential PET-MAD ranked its faces and endings, and with D3 chose the arrangement, and but for magnetic metals and some other magnets set the film's thinning and inner displacements and each slab's far face, which DFT holds as they are. r²SCAN+rVV10 in our DFT code (PAW, 480 eV, dipole correction) relaxed up to 6 Å on each side of the interface, and the same atoms of each slab alone, for up to three pairs of endings. The values are those of the pair with the highest work of separation less the cost of its two cuts, which is the potential's less what the bare slabs gain in DFT. Band edges are those of the unstrained bulk crystals in HSE06, plus any spin–orbit shift from r²SCAN in VASP, lined up by the atoms' potentials in each slab's middle, and followed to the interface along any field there.", "check_against_measurements": {"summary": "The barriers were compared with published measurements on 249 pairs, whatever face was measured and with a pair's two barriers related by its measured gap, and were 0.45 eV off for electrons and 0.53 for holes (root mean square), with the largest misses on wide gaps. Their differences between two substrates under one metal beat predicting none, though for electrons only narrowly without the gaps of over 5 eV, but those between two metals on one substrate didn't: they were 0.44 eV off against 0.38, though 70% of those measured at 0.2 eV or more had the right sign. The works were compared with those of 62 pairs, mostly from liquid drops on ceramics or glass and then raised by 28% (the median by which the solid metals' calculated surface energies exceed their liquids' measured surface tensions), and were 0.76 J/m² too high on average, most of all on nitrides, SiC and diamond, and their differences were worse than predicting none (1.04 against 0.54 J/m²). The dipole is unchecked. Where two metals' barriers were calculated to differ by 0.65 eV or more, the measured difference was typically a third of that, so a ranking of metals is the calculation's, and may not hold in real contacts. The 25 electron barriers that were calculated at 0.6 eV or less, with 1.5 eV or more for holes, were 0.5 eV too low on average. About a fifth of the library was added after this comparison: most of its magnets, ordered alloys and semimetals, every crystal of over 24 atoms, and those with Pr, Nd or a noble gas. Eleven electron barriers with those metals, seven of them Cr's, were then 0.77 eV off, or 0.43 without Cr on BN, which was 2.2 eV too low. Three more were stopped unfinished.", "properties": {"electron barrier": {"bar": "missed, with an error in a change of substrate of 0.63 eV, against a bar of 0.40 and 1.31 for predicting no change", "least_change_taken_as_resolved": "0.65 eV"}, "hole barrier": {"bar": "missed, with an error in a change of substrate of 0.80 eV, against a bar of 0.40 and 1.71 for predicting no change", "least_change_taken_as_resolved": "0.8 eV"}}, "failed": {"a barrier's change between two metals on one substrate": "an error of 0.44 eV, against a bar of 0.40 and 0.38 for predicting no change", "work of separation": "an error in a change of 1.04 J/m², against a bar of 0.45 and 0.54 for predicting no change"}}, "known_limit": "Against measurements of liquid metals on crystals with a gap, this method's works of separation did worse than predicting no change. They are those of ideal, clean faces, and can be many times the measured ones, above all on diamond, SiC and nitrides. Our DFT code often warns that a k-mesh, which is shifted off Γ, lacks the crystal's symmetry. For 107 bulk crystals with that warning, the HSE06 gaps were within 0.1 eV of VASP's. Its effect on the slabs is untested.", "warnings": ["Nothing tests how far the two crystals would react in time, or whether this interface could be grown. Other faces, endings or oxygen contents can give very different values."], "caution": "Some of these results are doubtful; see the notes after them.", "substrate": {"formula": "ZnGa2Se4", "space_group": "I-4", "lattice_lengths_A": [5.533, 5.533, 10.876], "face": "(100)", "cells_in_the_ending": 1, "outer_planes_before_relaxing": "Se₂, ZnGa₂ at 1.5 Å, Se₄ at 2.9 Å (the cut goes through a plane of Se₄, and leaves it partly filled, with Se₂)", "on_the_relaxed_bare_face": "each element's outermost atom lies at a depth of 0.0 Å for Se, 1.3 Å for Ga and 1.8 Å for Zn", "hse06_gap_eV": 2.43, "r2scan_rvv10_gap_without_spin_orbit_coupling_eV": 2.05, "spin_orbit_coupling_included": true, "bare_ionisation_energy_eV": 6.77, "bare_electron_affinity_eV": 4.34}, "film": {"formula": "MoP", "space_group": "P-6m2", "lattice_lengths_A": [3.229, 3.229, 3.18], "face": "(0001)", "cells_in_the_ending": 1, "outer_planes_before_relaxing": "Mo, P at 1.6 Å", "on_the_relaxed_bare_face": "each element's outermost atom lies at a depth of 0.0 Å for Mo and 1.4 Å for P", "note": "The lattice lengths are the unstrained crystal's, and the bare levels the strained film's.", "bare_work_function_eV": 4.25}, "fit": "14 cells of MoP(0001) on 2 of ZnGa₂Se₄(100), with [10-10] along [010], in 120.3 Å² and 210 atoms; the film is strained by −1.1% and −3.8% in the plane and +1.6% along its normal", "values": {"electron_barrier_eV": 1.39, "hole_barrier_eV": 1.04, "work_of_separation_J_per_m2": 2.12, "shortest_distance_across_A": 2.46, "interface_dipole_eV": -1.48}, "standard_errors": {}, "definitions": {"electron_barrier_eV": "The substrate's conduction edge less the Fermi level.", "hole_barrier_eV": "The Fermi level less the substrate's valence edge.", "work_of_separation_J_per_m2": "The energy to part the interface into two relaxed slabs, with the film still strained.", "shortest_distance_across_A": "The shortest distance between an atom of the substrate and one of the film.", "interface_dipole_eV": "How far joining raises the film's levels against the substrate's, from where a common vacuum level puts them."}, "search": ["the learned potential PET-MAD, with D3's dispersion, relaxed 32 placings of 2 pairs of endings, and has a work of separation of 2.19 J/m² for this one", "ZnGa₂Se₄ ends, before relaxing and in one cell of its face, in Se₂, ZnGa₂ at 1.5 Å, Se₄ at 2.9 Å (the cut goes through a plane of Se₄, and leaves it partly filled, with Se₂)", "MoP ends, before relaxing and in one cell of its face, in Mo, P at 1.6 Å"], "other_endings": [], "bonding": "shortest distance across 2.46 Å (Mo–Se, the film's atom first); contacts within 1.17 times their covalent radii and 0.7 Å of both atoms' shortest: Mo–Se 10.0 per nm² at 2.46–2.64 Å, Mo–Ga 5.8 per nm² at 2.70–2.88 Å, Mo–Zn 5.0 per nm² at 2.72–2.90 Å", "structure": {"cell_A": [[5.533, 0.0, 0.0], [0.0, 21.753, 0.0], [0.0, 0.0, 46.08]], "symbols": "Se Se Zn Ga Ga Se Se Se Se Zn Ga Ga Se Se Se Se Zn Ga Ga Se Se Se Se Zn Ga Ga Se Se Se Se Zn Ga Ga Se Se Se Se Zn Ga Ga Se Se Se Se Zn Ga Ga Se Se Se Se Zn Ga Ga Se Se Se Se Zn Ga Ga Se Se Se Se Zn Ga Ga Se Se Se Se Zn Ga Ga Se Se Se Se Zn Ga Ga Se Se Se Se Zn Ga Ga Se Se Se Se Zn Ga Ga Se Se P Mo P Mo P Mo P Mo P Mo P Mo P Mo P Mo P Mo P Mo P Mo P Mo P Mo P Mo P Mo P Mo P Mo P Mo P Mo P Mo P Mo P Mo P Mo P Mo P Mo P Mo P Mo P Mo P Mo P Mo P Mo P Mo P Mo P Mo P Mo P Mo P Mo P Mo P Mo P Mo P Mo P Mo P Mo P Mo P Mo P Mo P Mo P Mo P Mo P Mo P Mo P Mo P Mo P Mo P Mo P Mo", "substrate_atoms": 98, "positions_from_the_learned_potential_A": [[1.45, 1.27, 7.08], [4.11, 4.16, 7.18], [0.33, 0.43, 8.91], [5.2, 5.01, 9.0], [2.74, 2.65, 8.42], [4.11, 6.92, 9.94], [1.46, 9.43, 9.99], [1.4, 3.94, 10.13], [4.12, 1.5, 10.14], [2.76, 5.48, 11.46], [2.79, 21.74, 11.44], [0.01, 8.17, 11.46], [1.34, 1.43, 12.76], [4.23, 4.01, 12.78], [4.06, 9.43, 12.89], [1.44, 6.89, 12.93], [0.0, 0.0, 14.22], [0.0, 5.44, 14.22], [2.77, 2.72, 14.22], [4.1, 6.89, 15.52], [1.47, 9.43, 15.55], [1.29, 3.99, 15.66], [4.2, 1.45, 15.69], [2.77, 5.44, 16.99], [2.77, 0.0, 16.99], [0.0, 8.16, 16.99], [1.33, 1.45, 18.28], [4.24, 3.99, 18.32], [4.06, 9.43, 18.43], [1.44, 6.89, 18.46], [0.0, 0.0, 19.76], [0.0, 5.44, 19.76], [2.77, 2.72, 19.76], [4.06, 6.83, 21.06], [1.47, 9.34, 20.91], [1.27, 3.99, 21.21], [4.27, 1.47, 21.21], [2.59, 5.51, 22.61], [2.9, 21.67, 22.43], [0.0, 8.16, 22.43], [1.66, 1.36, 23.86], [4.2, 4.31, 23.97], [4.16, 9.43, 23.87], [1.28, 7.04, 24.1], [2.06, 21.38, 25.66], [4.72, 6.24, 25.54], [3.12, 2.64, 25.42], [1.11, 4.22, 25.98], [5.04, 0.99, 25.92], [1.45, 12.15, 7.08], [4.11, 15.04, 7.18], [0.33, 11.3, 8.91], [5.2, 15.89, 9.0], [2.74, 13.53, 8.42], [4.11, 17.79, 9.94], [1.46, 20.3, 9.99], [1.4, 14.82, 10.13], [4.12, 12.37, 10.14], [2.76, 16.36, 11.46], [2.79, 10.86, 11.44], [0.01, 19.05, 11.46], [1.34, 12.3, 12.76], [4.23, 14.89, 12.78], [4.06, 20.3, 12.89], [1.44, 17.76, 12.93], [0.0, 10.88, 14.22], [0.0, 16.31, 14.22], [2.77, 13.6, 14.22], [4.1, 17.76, 15.52], [1.47, 20.3, 15.55], [1.29, 14.87, 15.66], [4.2, 12.33, 15.69], [2.77, 16.31, 16.99], [2.77, 10.88, 16.99], [0.0, 19.03, 16.99], [1.33, 12.33, 18.28], [4.24, 14.87, 18.32], [4.06, 20.3, 18.43], [1.44, 17.76, 18.46], [0.0, 10.88, 19.76], [0.0, 16.31, 19.76], [2.77, 13.6, 19.76], [4.09, 17.79, 21.07], [1.41, 20.28, 21.13], [1.34, 14.9, 21.21], [4.2, 12.3, 21.22], [2.7, 16.45, 22.6], [2.82, 10.68, 22.36], [5.49, 19.01, 22.62], [1.32, 12.02, 23.74], [4.47, 15.03, 23.61], [4.04, 20.3, 24.02], [1.21, 17.76, 24.23], [1.38, 10.5, 25.72], [4.89, 16.43, 25.67], [3.02, 13.45, 24.56], [1.99, 15.16, 25.91], [4.16, 11.84, 25.99], [4.08, 15.03, 39.0], [0.38, 15.03, 37.37], [4.08, 15.03, 35.77], [0.37, 15.03, 34.14], [4.07, 15.04, 32.52], [0.36, 15.04, 30.93], [4.06, 15.02, 29.24], [0.43, 15.05, 27.8], [4.08, 18.14, 39.0], [0.38, 18.14, 37.37], [4.08, 18.14, 35.77], [0.37, 18.14, 34.14], [4.08, 18.14, 32.51], [0.38, 18.15, 30.91], [4.09, 18.15, 29.19], [0.39, 18.2, 27.73], [1.31, 16.58, 39.0], [3.14, 16.58, 37.37], [1.31, 16.59, 35.77], [3.14, 16.59, 34.14], [1.31, 16.59, 32.51], [3.14, 16.6, 30.91], [1.31, 16.63, 29.24], [3.14, 16.52, 27.72], [4.08, 21.24, 39.0], [0.38, 21.24, 37.37], [4.08, 21.25, 35.77], [0.37, 21.25, 34.14], [4.08, 21.24, 32.52], [0.38, 21.24, 30.92], [4.07, 21.22, 29.26], [0.35, 21.3, 27.77], [1.31, 19.69, 39.0], [3.14, 19.69, 37.37], [1.31, 19.69, 35.77], [3.14, 19.69, 34.14], [1.31, 19.69, 32.52], [3.15, 19.68, 30.91], [1.33, 19.7, 29.24], [3.12, 19.71, 27.75], [4.08, 2.6, 39.0], [0.38, 2.6, 37.37], [4.08, 2.6, 35.77], [0.37, 2.6, 34.14], [4.07, 2.6, 32.53], [0.37, 2.6, 30.93], [4.05, 2.64, 29.24], [0.32, 2.56, 27.74], [1.31, 1.04, 39.0], [3.14, 1.04, 37.37], [1.31, 1.05, 35.77], [3.14, 1.05, 34.14], [1.31, 1.04, 32.52], [3.14, 1.05, 30.92], [1.33, 1.06, 29.25], [3.24, 1.04, 27.73], [4.08, 5.71, 39.0], [0.38, 5.71, 37.37], [4.08, 5.71, 35.77], [0.37, 5.71, 34.14], [4.07, 5.72, 32.53], [0.37, 5.72, 30.94], [4.04, 5.71, 29.24], [0.38, 5.71, 27.83], [1.31, 4.15, 39.0], [3.14, 4.15, 37.37], [1.31, 4.16, 35.77], [3.14, 4.16, 34.14], [1.3, 4.16, 32.53], [3.14, 4.16, 30.94], [1.3, 4.15, 29.33], [3.02, 4.18, 27.74], [4.08, 8.81, 39.0], [0.38, 8.81, 37.37], [4.08, 8.82, 35.77], [0.37, 8.82, 34.14], [4.08, 8.82, 32.52], [0.37, 8.82, 30.92], [4.09, 8.81, 29.19], [0.4, 8.74, 27.75], [1.31, 7.26, 39.0], [3.14, 7.26, 37.37], [1.31, 7.26, 35.77], [3.14, 7.26, 34.14], [1.31, 7.27, 32.52], [3.15, 7.27, 30.92], [1.34, 7.27, 29.26], [3.13, 7.27, 27.74], [4.08, 11.92, 39.0], [0.38, 11.92, 37.37], [4.08, 11.92, 35.77], [0.37, 11.92, 34.14], [4.07, 11.92, 32.52], [0.37, 11.92, 30.93], [4.04, 11.93, 29.3], [0.3, 11.95, 27.81], [1.31, 10.37, 39.0], [3.14, 10.37, 37.37], [1.31, 10.37, 35.77], [3.14, 10.37, 34.14], [1.31, 10.37, 32.52], [3.14, 10.36, 30.92], [1.28, 10.35, 29.23], [3.12, 10.39, 27.77], [1.31, 13.47, 39.0], [3.14, 13.47, 37.37], [1.31, 13.48, 35.77], [3.14, 13.48, 34.14], [1.3, 13.48, 32.52], [3.13, 13.48, 30.93], [1.3, 13.47, 29.28], [3.08, 13.52, 27.71]], "relaxed_positions_A": [[1.45, 1.27, 7.08], [4.11, 4.16, 7.18], [0.33, 0.43, 8.91], [5.2, 5.01, 9.0], [2.74, 2.65, 8.42], [4.11, 6.92, 9.94], [1.46, 9.43, 9.99], [1.4, 3.94, 10.13], [4.12, 1.5, 10.14], [2.76, 5.48, 11.46], [2.79, 21.74, 11.44], [0.01, 8.17, 11.46], [1.34, 1.43, 12.76], [4.23, 4.01, 12.78], [4.06, 9.43, 12.89], [1.44, 6.89, 12.93], [0.0, 0.0, 14.22], [0.0, 5.44, 14.22], [2.77, 2.72, 14.22], [4.1, 6.89, 15.52], [1.47, 9.43, 15.55], [1.29, 3.99, 15.66], [4.2, 1.45, 15.69], [2.77, 5.44, 16.99], [2.77, 0.0, 16.99], [0.0, 8.16, 16.99], [1.33, 1.45, 18.28], [4.24, 3.99, 18.32], [4.06, 9.43, 18.43], [1.44, 6.89, 18.46], [0.0, 0.0, 19.76], [0.0, 5.44, 19.76], [2.77, 2.72, 19.76], [4.05, 6.82, 21.05], [1.47, 9.32, 20.88], [1.27, 3.98, 21.21], [4.27, 1.46, 21.21], [2.59, 5.49, 22.62], [2.9, 21.68, 22.43], [-0.01, 8.16, 22.4], [1.65, 1.39, 23.84], [4.19, 4.36, 24.04], [4.17, 9.44, 23.86], [1.27, 7.06, 24.07], [2.02, 21.41, 25.65], [4.7, 6.47, 25.47], [3.06, 2.64, 25.41], [1.11, 4.28, 26.04], [5.03, 1.0, 25.92], [1.45, 12.15, 7.08], [4.11, 15.04, 7.18], [0.33, 11.3, 8.91], [5.2, 15.89, 9.0], [2.74, 13.53, 8.42], [4.11, 17.79, 9.94], [1.46, 20.3, 9.99], [1.4, 14.82, 10.13], [4.12, 12.37, 10.14], [2.76, 16.36, 11.46], [2.79, 10.86, 11.44], [0.01, 19.05, 11.46], [1.34, 12.3, 12.76], [4.23, 14.89, 12.78], [4.06, 20.3, 12.89], [1.44, 17.76, 12.93], [0.0, 10.88, 14.22], [0.0, 16.31, 14.22], [2.77, 13.6, 14.22], [4.1, 17.76, 15.52], [1.47, 20.3, 15.55], [1.29, 14.87, 15.66], [4.2, 12.33, 15.69], [2.77, 16.31, 16.99], [2.77, 10.88, 16.99], [0.0, 19.03, 16.99], [1.33, 12.33, 18.28], [4.24, 14.87, 18.32], [4.06, 20.3, 18.43], [1.44, 17.76, 18.46], [0.0, 10.88, 19.76], [0.0, 16.31, 19.76], [2.77, 13.6, 19.76], [4.11, 17.82, 21.07], [1.4, 20.28, 21.15], [1.34, 14.91, 21.21], [4.19, 12.3, 21.22], [2.7, 16.48, 22.59], [2.8, 10.66, 22.34], [5.5, 19.01, 22.66], [1.29, 11.99, 23.7], [4.5, 15.09, 23.61], [3.99, 20.28, 24.03], [1.23, 17.77, 24.29], [1.38, 10.5, 25.72], [4.89, 16.42, 25.68], [3.04, 13.42, 24.39], [2.0, 15.04, 25.93], [4.15, 11.91, 25.96], [4.06, 15.02, 39.04], [0.36, 15.02, 37.41], [4.06, 15.03, 35.81], [0.36, 15.03, 34.18], [4.06, 15.04, 32.56], [0.35, 15.04, 30.96], [4.07, 15.02, 29.27], [0.44, 15.03, 27.83], [4.06, 18.13, 39.04], [0.36, 18.13, 37.41], [4.06, 18.14, 35.81], [0.36, 18.14, 34.18], [4.07, 18.14, 32.55], [0.36, 18.14, 30.93], [4.07, 18.14, 29.21], [0.36, 18.17, 27.74], [1.29, 16.58, 39.04], [3.12, 16.58, 37.41], [1.29, 16.58, 35.81], [3.12, 16.58, 34.18], [1.3, 16.59, 32.55], [3.13, 16.59, 30.94], [1.3, 16.62, 29.26], [3.13, 16.49, 27.73], [4.06, 21.24, 39.04], [0.36, 21.24, 37.41], [4.06, 21.24, 35.81], [0.36, 21.24, 34.18], [4.06, 21.23, 32.56], [0.37, 21.24, 30.95], [4.06, 21.22, 29.3], [0.34, 21.32, 27.8], [1.29, 19.68, 39.04], [3.12, 19.69, 37.41], [1.29, 19.69, 35.81], [3.12, 19.69, 34.18], [1.3, 19.69, 32.56], [3.14, 19.68, 30.94], [1.32, 19.69, 29.25], [3.1, 19.74, 27.76], [4.06, 2.59, 39.04], [0.36, 2.59, 37.41], [4.06, 2.6, 35.81], [0.36, 2.6, 34.18], [4.06, 2.59, 32.57], [0.35, 2.59, 30.96], [4.04, 2.62, 29.3], [0.3, 2.56, 27.79], [1.29, 1.04, 39.04], [3.12, 1.04, 37.41], [1.29, 1.04, 35.81], [3.12, 1.04, 34.18], [1.29, 1.04, 32.56], [3.13, 1.04, 30.95], [1.34, 1.06, 29.28], [3.26, 1.04, 27.75], [4.06, 5.7, 39.04], [0.36, 5.7, 37.41], [4.06, 5.71, 35.81], [0.36, 5.71, 34.18], [4.06, 5.71, 32.56], [0.36, 5.73, 30.98], [4.04, 5.7, 29.32], [0.31, 5.71, 27.87], [1.29, 4.15, 39.04], [3.12, 4.15, 37.41], [1.29, 4.15, 35.81], [3.12, 4.15, 34.18], [1.29, 4.16, 32.57], [3.12, 4.15, 30.97], [1.3, 4.16, 29.35], [3.05, 4.18, 27.77], [4.06, 8.81, 39.04], [0.36, 8.81, 37.41], [4.06, 8.81, 35.81], [0.36, 8.81, 34.18], [4.07, 8.81, 32.56], [0.36, 8.81, 30.94], [4.06, 8.82, 29.24], [0.31, 8.73, 27.75], [1.29, 7.26, 39.04], [3.12, 7.26, 37.41], [1.29, 7.26, 35.81], [3.12, 7.26, 34.18], [1.3, 7.27, 32.56], [3.13, 7.27, 30.96], [1.36, 7.28, 29.23], [3.25, 7.22, 27.76], [4.06, 11.92, 39.04], [0.36, 11.92, 37.41], [4.06, 11.92, 35.81], [0.36, 11.92, 34.18], [4.05, 11.91, 32.57], [0.35, 11.9, 30.97], [4.03, 11.92, 29.36], [0.26, 11.95, 27.84], [1.29, 10.36, 39.04], [3.12, 10.36, 37.41], [1.29, 10.37, 35.81], [3.12, 10.37, 34.18], [1.29, 10.36, 32.56], [3.12, 10.35, 30.96], [1.27, 10.34, 29.24], [3.15, 10.43, 27.78], [1.29, 13.47, 39.04], [3.12, 13.47, 37.41], [1.29, 13.47, 35.81], [3.12, 13.47, 34.18], [1.28, 13.48, 32.57], [3.12, 13.48, 30.97], [1.29, 13.44, 29.33], [3.07, 13.5, 27.76]], "largest_force_eV_per_A": 0.038}, "notes_on_the_results": {"warnings": ["ZnGa₂Se₄'s bare levels, and so the dipole, are those of its partly filled plane, and may be far from a real surface's. So may the line-up, where the crystals hardly bond.", "The joined cell has rearranged, moving an atom of Zn in ZnGa₂Se₄ by 2.1 Å, and another search could end elsewhere."]}, "run_times": ["structure search with the learned potential PET-MAD and D3 (210 atoms): 417 s on 16 vCPUs (AMD EPYC).", "r²SCAN+rVV10 potentials and edges of a bulk crystal in our DFT code (7 atoms): 11 s on 16 vCPUs (AMD EPYC).", "HSE06 band edges of a bulk crystal in our DFT code (7 atoms): 11 s on 16 vCPUs (AMD EPYC).", "r²SCAN+rVV10 relaxation of a slab in our DFT code, 3 runs (98 to 210 atoms): 260 to 3,561 s each on 16 vCPUs (Intel Xeon).", "r²SCAN+rVV10 single point of a slab in our DFT code (210 atoms): 271 s on 60 vCPUs (AMD EPYC).", "r²SCAN+rVV10 single point of a slab in our DFT code, 2 runs (98 to 112 atoms): 179 to 192 s each on 16 vCPUs (Intel Xeon)."]}